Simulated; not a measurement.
{"property": "segregation of a dopant, solute or vacancy to a planar fault", "host": "Ta", "host_structure": "bcc", "fault": "top of the slip by 1/2[1 -1 1] on (1 1 0)", "guest": "Sb on a site of Ta", "series": ["Guests on sites of Ta at the top of the slip by 1/2[1 -1 1] on (1 1 0) in bcc Ta"], "definition": "A segregation energy is that of the cell with the guest at a site, less that with it at the reference, 10.6 Å from the fault's middle. A negative one means that the fault binds the guest. The crystal has slipped by 0.50 of the vector, where its energy is highest, so a negative one lowers the barrier to slip.", "method": "r²SCAN, with plane waves and PAW, in a fixed periodic cell of 108 sites, in which the faults lie 21 Å apart and the guest 9.3 Å from its images. The learned potential PET-MAD, which knows no charge, relaxed 15 starts, with the guest or its neighbours pushed off each site. r²SCAN relaxed every atom, from each ideal site, keeping each start's symmetry, with each atomic plane's centre held sideways. The plane waves faded out smoothly about a cutoff of 330 eV, with Gaussian smearing of 0.2 eV, and energies are taken to zero width. It was relaxed on 4×3×1 k-points, and its energy is on 7×6×2 (generalised). The DFT code's search for lower electronic states ran on each final structure, on the coarser mesh, and included magnetic ones. PBEsol and RPBE repeated the main sites as single points on r²SCAN's structures, at 300 and 300 eV. The structures were scaled by 0.993 for PBEsol and 1.010 for RPBE, which brings the pure host to that functional's own volume. There is no spin–orbit coupling, and no vibration or temperature. Neighbours are listed out to 3.49 Å, or to 1.22 times the nearest one's distance if that is more.", "known_errors": "These segregation energies haven't been checked against measurements. Wider or longer cells, or denser k-meshes, moved the energies of ten substitutional solutes in nonmagnetic elemental metals by 0.005 eV (5%) on average, and at most by 0.02. Larger cells weren't tried in compounds. A search with three times the starts and no symmetry changed one of 13 cases drawn at random, none of them an interstitial, by over 0.01 eV. That was Ni in TiN, by 0.06, which can leave its site in several directions. A metal's expansion is an estimate, corrected by the finer mesh's stress and a guessed stiffness, and can differ by 0.05 Å from its relaxed structure's.", "segregation_energy_on_the_site_nearest_the_fault's_middle_eV": {"r2SCAN": -0.178, "PBEsol": -0.182, "RPBE": -0.197}, "agreement": "The methods agree on the sign. They span 0.019, or 10% of their mean size.", "sites": [{"height_ang": -1.24, "segregation_energy_eV": {"r2SCAN": -0.178, "PBEsol": -0.182, "RPBE": -0.197}, "r2SCAN": {"without_the_guest": {"neighbours_ang": "6 Ta at 2.863, 2 Ta at 2.870, 2 Ta at 3.305, 2 Ta at 3.312", "bader_charge_e": -0.02}, "neighbours_ang": "2 Ta at 2.878, 1 Ta at 2.899, 1 Ta at 2.907, 2 Ta at 2.915, 1 Ta at 2.937, 1 Ta at 2.944, 1 Ta at 3.224, 1 Ta at 3.234, 1 Ta at 3.290, 1 Ta at 3.303", "move_off_the_site_ang": 0.14, "bader_charge_e": -1.03, "segregation_on_the_coarser_mesh_eV": -0.167}}, {"height_ang": -3.59, "segregation_energy_eV": {"r2SCAN": 0.141, "PBEsol": 0.156, "RPBE": 0.131}, "r2SCAN": {"without_the_guest": {"neighbours_ang": "2 Ta at 2.848, 4 Ta at 2.862, 2 Ta at 2.870, 2 Ta at 3.292, 2 Ta at 3.305, 2 Ta at 3.312", "bader_charge_e": 0.02}, "neighbours_ang": "1 Ta at 2.919, 5 Ta at 2.926, 2 Ta at 2.958, 2 Ta at 3.288, 2 Ta at 3.297, 2 Ta at 3.337", "move_off_the_site_ang": 0.02, "bader_charge_e": -1.0, "segregation_on_the_coarser_mesh_eV": 0.127}}, {"height_ang": -5.91, "segregation_energy_eV": {"r2SCAN": 0.119}, "r2SCAN": {"without_the_guest": {"neighbours_ang": "2 Ta at 2.848, 4 Ta at 2.862, 2 Ta at 2.867, 2 Ta at 3.292, 4 Ta at 3.307", "bader_charge_e": 0.01}, "neighbours_ang": "2 Ta at 2.922, 3 Ta at 2.929, 3 Ta at 2.933, 2 Ta at 3.300, 1 Ta at 3.309, 3 Ta at 3.317", "move_off_the_site_ang": 0.02, "bader_charge_e": -1.01, "segregation_on_the_coarser_mesh_eV": 0.144}}, {"height_ang": -8.25, "segregation_energy_eV": {"r2SCAN": 0.012}, "r2SCAN": {"without_the_guest": {"neighbours_ang": "6 Ta at 2.862, 2 Ta at 2.867, 6 Ta at 3.306", "bader_charge_e": 0.0}, "neighbours_ang": "2 Ta at 2.929, 2 Ta at 2.934, 4 Ta at 2.941, 2 Ta at 3.308, 3 Ta at 3.313, 1 Ta at 3.320", "move_off_the_site_ang": 0.0, "bader_charge_e": -1.01, "segregation_on_the_coarser_mesh_eV": 0.025}}, {"height_ang": -10.59, "role": "the reference", "stands_at_eV": 0.0, "r2SCAN": {"without_the_guest": {"neighbours_ang": "8 Ta at 2.862, 6 Ta at 3.305", "bader_charge_e": 0.0}, "neighbours_ang": "2 Ta at 2.930, 6 Ta at 2.938, 2 Ta at 3.303, 4 Ta at 3.315", "move_off_the_site_ang": 0.0, "bader_charge_e": -1.01}}], "change_in_the_fault's_energy_for_each_percent_of_those_sites_mJ_per_m2": {"about": "It's an estimate for dilute guests spread at random, with no segregation. One part sums the energies on the 6 atomic planes of Ta nearest the fault, and is uncertain by about 1.5, from the reference alone. The other is from the fault's own stress, as each per cent changes the lattice by +0.049%, taken as alike along all axes.", "r2SCAN": 4.0, "its_parts": {"from_the_sites": 3.4, "from_the_lattice": 0.6}}, "relaxation_volume_at_the_reference_from_the_cell's_pressure_r2SCAN_ang3": 2.7, "clean_fault_r2SCAN": {"energy_mJ_per_m2": 765, "expansion_along_the_normal_ang": 0.14, "volume_for_each_site_ang3": 18.17}, "perfect_crystal_r2SCAN": {"space_group": "Im-3m (229)", "unstrained_cell_to_which_the_indices_refer": {"a_ang": 3.305, "b_ang": 3.305, "c_ang": 3.305, "alpha": 90.0, "beta": 90.0, "gamma": 90.0}, "bulk_modulus_at_fixed_shape_and_sites_GPa": 200}, "structures_r2SCAN": {"about": "The atoms are those nearest the guest, in Å from it, with z along the fault's normal.", "cell_ang": [[7.633, -5.397, 0.0], [1.908, 10.794, 0.0], [-1.431, 0.0, 21.175]], "at_a_height_of_-1.24_ang": ["Sb 0.000 0.000 0.000", "Ta -0.996 -1.383 -2.318", "Ta 0.992 1.398 -2.314", "Ta 0.947 -2.736 0.153", "Ta -0.952 2.743 0.159", "Ta 2.911 -0.018 0.117", "Ta -2.915 0.026 0.112", "Ta 1.416 0.039 2.572", "Ta -1.432 -0.016 2.572", "Ta 1.904 -1.348 -2.225", "Ta -1.912 1.361 -2.224", "Ta -1.917 -2.671 0.135", "Ta 1.911 2.690 0.140", "Ta -0.494 -2.773 2.645", "Ta 0.489 2.781 2.653", "Ta 2.366 -2.673 2.627", "Ta -2.375 2.694 2.629", "Ta -0.003 0.006 -4.571", "Ta -0.001 -4.045 -2.198", "Ta -0.006 4.054 -2.194", "Ta 3.827 1.354 -2.219", "Ta -3.832 -1.342 -2.223", "Ta -3.820 2.701 0.161", "Ta -4.269 0.013 2.626", "Ta -3.344 -2.704 2.625", "Ta 3.343 2.708 2.629", "Ta 0.484 -1.336 4.946", "Ta -0.489 1.343 4.947"], "at_the_reference": ["Sb 0.000 0.000 0.000", "Ta 2.930 -0.003 -0.001", "Ta -2.930 0.003 0.001", "Ta -0.981 2.768 0.000", "Ta 0.981 -2.768 0.000", "Ta 0.980 1.379 -2.402", "Ta -0.980 -1.379 2.402", "Ta 0.976 1.380 2.404", "Ta -0.976 -1.380 -2.404", "Ta 1.906 2.698 0.000", "Ta -1.906 -2.698 0.000", "Ta -1.910 1.354 -2.346", "Ta 1.910 -1.354 2.346", "Ta -1.913 1.357 2.344", "Ta 1.913 -1.357 -2.344", "Ta 3.816 -2.699 0.000", "Ta 3.819 1.340 2.343", "Ta -3.819 -1.340 -2.343", "Ta 3.820 1.344 -2.343", "Ta -3.820 -1.344 2.343", "Ta -0.007 4.053 2.342", "Ta -0.009 4.052 -2.342", "Ta 0.009 -4.052 2.342", "Ta 0.007 -4.053 -2.342", "Ta 0.001 0.000 -4.685", "Ta -0.001 0.000 4.685"]}, "run_times": ["r²SCAN relaxation of the perfect crystal, in the DFT code (1 atoms): 18 s on 8 vCPUs (AMD EPYC).", "r²SCAN single points of the perfect crystal, in the DFT code (9 atoms): 131 s on 8 vCPUs (AMD EPYC).", "r²SCAN relaxations and single points along a slip, in the DFT code (9 atoms): 742 s on 16 vCPUs (AMD EPYC).", "a search of a guest's sites and forms on the learned potential PET-MAD (108 atoms): 30 s on 16 vCPUs (Intel Xeon).", "r²SCAN runs of the wide cell without a guest, in the DFT code, 2 runs (108 atoms): 297 to 974 s each on 16 vCPUs (AMD EPYC).", "r²SCAN relaxation and single point of a guest at one site, in the DFT code, 5 runs (108 atoms): 2,821 to 5,537 s each on 16 vCPUs (AMD EPYC, AMD EPYC 9755, Intel Xeon).", "PBEsol search for the perfect crystal's volume, in the DFT code (1 atoms): 7 s on 8 vCPUs (AMD EPYC).", "PBEsol single points on r²SCAN's structures, in the DFT code, 3 runs (108 atoms): 749 to 3,080 s each on 16 vCPUs (AMD EPYC, Intel Xeon).", "RPBE search for the perfect crystal's volume, in the DFT code (1 atoms): 6 s on 8 vCPUs (AMD EPYC).", "RPBE single points on r²SCAN's structures, in the DFT code, 3 runs (108 atoms): 1,496 to 3,114 s each on 16 vCPUs (Intel Xeon)."]}